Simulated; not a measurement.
{"material": "Fm-3m Pt(100) on P2₁/m HfSe₃(001)", "family": "metals on semiconductors and insulators", "design": {"substrate": "HfSe3", "film": "Pt", "fit": 1}, "method": "One abrupt interface between two stoichiometric slabs in vacuum, at 0 K, with the film strained to the substrate. Indices are on the axes of each space group's standard setting. Each crystal was relaxed beforehand in r²SCAN+rVV10 in VASP. The learned potential PET-MAD ranked its faces and endings, and with D3 chose the arrangement, and but for magnetic metals and some other magnets set the film's thinning and inner displacements and each slab's far face, which DFT holds as they are. r²SCAN+rVV10 in our DFT code (PAW, 480 eV, dipole correction) relaxed up to 6 Å on each side of the interface, and the same atoms of each slab alone, for up to three pairs of endings. The values are those of the pair with the highest work of separation less the cost of its two cuts, which is the potential's less what the bare slabs gain in DFT. Band edges are those of the unstrained bulk crystals in HSE06, plus any spin–orbit shift from r²SCAN in VASP, lined up by the atoms' potentials in each slab's middle, and followed to the interface along any field there.", "check_against_measurements": {"summary": "The barriers were compared with published measurements on 249 pairs, whatever face was measured and with a pair's two barriers related by its measured gap, and were 0.45 eV off for electrons and 0.53 for holes (root mean square), with the largest misses on wide gaps. Their differences between two substrates under one metal beat predicting none, though for electrons only narrowly without the gaps of over 5 eV, but those between two metals on one substrate didn't: they were 0.44 eV off against 0.38, though 70% of those measured at 0.2 eV or more had the right sign. The works were compared with those of 62 pairs, mostly from liquid drops on ceramics or glass and then raised by 28% (the median by which the solid metals' calculated surface energies exceed their liquids' measured surface tensions), and were 0.76 J/m² too high on average, most of all on nitrides, SiC and diamond, and their differences were worse than predicting none (1.04 against 0.54 J/m²). The dipole is unchecked. Where two metals' barriers were calculated to differ by 0.65 eV or more, the measured difference was typically a third of that, so a ranking of metals is the calculation's, and may not hold in real contacts. The 25 electron barriers that were calculated at 0.6 eV or less, with 1.5 eV or more for holes, were 0.5 eV too low on average. About a fifth of the library was added after this comparison: most of its magnets, ordered alloys and semimetals, every crystal of over 24 atoms, and those with Pr, Nd or a noble gas. Eleven electron barriers with those metals, seven of them Cr's, were then 0.77 eV off, or 0.43 without Cr on BN, which was 2.2 eV too low. Three more were stopped unfinished.", "properties": {"electron barrier": {"bar": "missed, with an error in a change of substrate of 0.63 eV, against a bar of 0.40 and 1.31 for predicting no change", "least_change_taken_as_resolved": "0.65 eV"}, "hole barrier": {"bar": "missed, with an error in a change of substrate of 0.80 eV, against a bar of 0.40 and 1.71 for predicting no change", "least_change_taken_as_resolved": "0.8 eV"}}, "failed": {"a barrier's change between two metals on one substrate": "an error of 0.44 eV, against a bar of 0.40 and 0.38 for predicting no change", "work of separation": "an error in a change of 1.04 J/m², against a bar of 0.45 and 0.54 for predicting no change"}}, "known_limit": "Against measurements of liquid metals on crystals with a gap, this method's works of separation did worse than predicting no change. They are those of ideal, clean faces, and can be many times the measured ones, above all on diamond, SiC and nitrides.", "warnings": ["Nothing tests how far the two crystals would react in time, or whether this interface could be grown. Other faces, endings or oxygen contents can give very different values."], "caution": "Some of these results are doubtful; see the notes after them.", "substrate": {"formula": "HfSe3", "space_group": "P2_1/m", "lattice_lengths_A": [5.377, 3.723, 9.495], "face": "(001)", "cells_in_the_ending": 1, "outer_planes_before_relaxing": "Se₂, Hf at 1.6 Å, Se at 2.6 Å", "on_the_relaxed_bare_face": "each element's outermost atom lies at a depth of 0.0 Å for Se and 1.6 Å for Hf", "hse06_gap_eV": 0.83, "r2scan_rvv10_gap_without_spin_orbit_coupling_eV": 0.45, "spin_orbit_coupling_included": true, "bare_ionisation_energy_eV": 5.64, "bare_electron_affinity_eV": 4.81}, "film": {"formula": "Pt", "space_group": "Fm-3m", "lattice_lengths_A": [3.935, 3.935, 3.935], "face": "(100)", "cells_in_the_ending": 1, "outer_planes_before_relaxing": "Pt, Pt at 2.0 Å", "note": "The lattice lengths are the unstrained crystal's, and the bare levels the strained film's.", "bare_work_function_eV": 5.85}, "fit": "8 cells of Pt(100) on 3 of HfSe₃(001), with [011] along [100], in 60.1 Å² and 120 atoms; the film is strained by +0.3% and −3.4% in the plane and +2.3% along its normal", "values": {"electron_barrier_eV": 0.09, "hole_barrier_eV": 0.73, "work_of_separation_J_per_m2": 1.65, "shortest_distance_across_A": 2.39, "interface_dipole_eV": 0.95}, "standard_errors": {"electron_barrier_eV": 0.2, "hole_barrier_eV": 0.2, "interface_dipole_eV": 0.2}, "definitions": {"electron_barrier_eV": "The substrate's conduction edge less the Fermi level.", "hole_barrier_eV": "The Fermi level less the substrate's valence edge.", "work_of_separation_J_per_m2": "The energy to part the interface into two relaxed slabs, with the film still strained.", "shortest_distance_across_A": "The shortest distance between an atom of the substrate and one of the film.", "interface_dipole_eV": "How far joining raises the film's levels against the substrate's, from where a common vacuum level puts them.", "standard_errors": "Rough allowances for tied endings, a field in a slab, charge in r²SCAN's bands or a semimetal's gap on the k-mesh. They aren't statistical, and leave out the method's own error."}, "search": ["the learned potential PET-MAD, with D3's dispersion, relaxed 32 placings, and has a work of separation of 1.80 J/m² for this one", "HfSe₃ ends, before relaxing and in one cell of its face, in Se₂, Hf at 1.6 Å, Se at 2.6 Å"], "other_endings": [], "bonding": "shortest distance across 2.39 Å (Pt–Se, the film's atom first); contacts within 1.17 times their covalent radii and 0.7 Å of both atoms' shortest: Pt–Se 13.3 per nm² at 2.39–2.56 Å", "structure": {"cell_A": [[0.0, 5.377, 0.0], [-11.169, 0.0, 0.0], [0.0, 0.0, 50.4]], "symbols": "Se Se Hf Se Se Hf Se Se Se Se Hf Se Se Hf Se Se Se Se Hf Se Se Hf Se Se Se Se Hf Se Se Hf Se Se Se Se Hf Se Se Hf Se Se Se Se Hf Se Se Hf Se Se Se Se Hf Se Se Hf Se Se Se Se Hf Se Se Hf Se Se Se Se Hf Se Se Hf Se Se Pt Pt Pt Pt Pt Pt Pt Pt Pt Pt Pt Pt Pt Pt Pt Pt Pt Pt Pt Pt Pt Pt Pt Pt Pt Pt Pt Pt Pt Pt Pt Pt Pt Pt Pt Pt Pt Pt Pt Pt Pt Pt Pt Pt Pt Pt Pt Pt", "substrate_atoms": 72, "positions_from_the_learned_potential_A": [[-6.51, 5.16, 6.59], [-6.52, 2.14, 6.62], [-4.66, 0.96, 8.22], [-4.65, 3.65, 9.2], [-6.52, 0.96, 10.19], [-6.52, 3.65, 11.17], [-4.65, 2.45, 12.77], [-4.65, 4.82, 12.8], [-6.52, 1.01, 16.01], [-6.52, 3.38, 16.04], [-4.65, 2.18, 17.64], [-4.65, 4.88, 18.62], [-6.52, 2.18, 19.61], [-6.52, 4.88, 20.59], [-4.65, 3.68, 22.18], [-4.65, 0.67, 22.22], [-6.52, 2.24, 25.43], [-6.52, 4.61, 25.46], [-4.65, 3.42, 27.06], [-4.65, 0.73, 28.12], [-6.49, 3.42, 29.06], [-6.48, 0.73, 30.11], [-4.65, 4.73, 31.76], [-4.65, 2.09, 31.77], [-2.79, 5.16, 6.59], [-2.8, 2.14, 6.62], [-0.93, 0.96, 8.22], [-0.93, 3.65, 9.2], [-2.79, 0.96, 10.19], [-2.79, 3.65, 11.17], [-0.93, 2.45, 12.77], [-0.93, 4.82, 12.8], [-2.79, 1.01, 16.01], [-2.79, 3.38, 16.04], [-0.93, 2.18, 17.64], [-0.93, 4.88, 18.62], [-2.79, 2.18, 19.61], [-2.79, 4.88, 20.59], [-0.93, 3.68, 22.18], [-0.93, 0.67, 22.22], [-2.79, 2.24, 25.43], [-2.79, 4.61, 25.46], [-0.93, 3.42, 27.06], [-1.0, 0.73, 28.06], [-2.82, 3.42, 29.06], [-2.82, 0.73, 30.1], [-0.86, 4.76, 31.45], [-0.86, 2.08, 31.45], [-10.24, 5.16, 6.59], [-10.24, 2.14, 6.62], [-8.38, 0.96, 8.22], [-8.38, 3.65, 9.2], [-10.24, 0.96, 10.19], [-10.24, 3.65, 11.17], [-8.38, 2.45, 12.77], [-8.38, 4.82, 12.8], [-10.24, 1.01, 16.01], [-10.24, 3.38, 16.04], [-8.38, 2.18, 17.64], [-8.38, 4.88, 18.62], [-10.24, 2.18, 19.61], [-10.24, 4.88, 20.59], [-8.38, 3.68, 22.18], [-8.38, 0.67, 22.22], [-10.24, 2.24, 25.43], [-10.24, 4.61, 25.46], [-8.38, 3.42, 27.06], [-8.3, 0.73, 28.06], [-10.24, 3.42, 28.95], [-10.24, 0.73, 29.91], [-8.44, 4.76, 31.45], [-8.44, 2.08, 31.45], [-1.86, 0.73, 43.81], [-3.26, 4.76, 41.85], [-1.86, 0.73, 39.85], [-3.26, 4.76, 37.86], [-1.87, 0.73, 35.84], [-3.22, 4.77, 33.86], [-10.24, 0.73, 43.81], [-0.47, 4.76, 41.85], [-10.24, 0.73, 39.85], [-0.46, 4.76, 37.83], [-10.24, 0.73, 35.81], [-0.45, 4.76, 33.8], [-7.45, 0.73, 43.81], [-8.84, 4.76, 41.85], [-7.45, 0.73, 39.85], [-8.85, 4.76, 37.83], [-7.45, 0.73, 35.83], [-8.87, 4.77, 33.8], [-4.65, 0.73, 43.81], [-6.05, 4.76, 41.85], [-4.65, 0.73, 39.85], [-6.06, 4.76, 37.85], [-4.66, 0.73, 35.88], [-6.09, 4.77, 33.86], [-1.86, 3.42, 43.81], [-3.26, 2.07, 41.85], [-1.86, 3.42, 39.85], [-3.26, 2.08, 37.86], [-1.87, 3.42, 35.82], [-3.22, 2.07, 33.86], [-10.24, 3.42, 43.81], [-0.47, 2.07, 41.85], [-10.24, 3.42, 39.85], [-0.46, 2.08, 37.83], [-10.24, 3.42, 35.8], [-0.45, 2.06, 33.8], [-7.45, 3.42, 43.81], [-8.84, 2.07, 41.85], [-7.45, 3.42, 39.85], [-8.85, 2.08, 37.83], [-7.44, 3.42, 35.82], [-8.87, 2.07, 33.8], [-4.65, 3.42, 43.81], [-6.05, 2.07, 41.85], [-4.65, 3.42, 39.85], [-6.06, 2.08, 37.85], [-4.66, 3.42, 35.86], [-6.09, 2.07, 33.86]], "relaxed_positions_A": [[-6.51, 5.16, 6.59], [-6.52, 2.14, 6.62], [-4.66, 0.96, 8.22], [-4.65, 3.65, 9.2], [-6.52, 0.96, 10.19], [-6.52, 3.65, 11.17], [-4.65, 2.45, 12.77], [-4.65, 4.82, 12.8], [-6.52, 1.01, 16.01], [-6.52, 3.38, 16.04], [-4.65, 2.18, 17.64], [-4.65, 4.88, 18.62], [-6.52, 2.18, 19.61], [-6.52, 4.88, 20.59], [-4.65, 3.68, 22.18], [-4.65, 0.67, 22.22], [-6.52, 2.24, 25.43], [-6.52, 4.61, 25.46], [-4.65, 3.42, 27.06], [-4.65, 0.73, 28.12], [-6.49, 3.42, 29.04], [-6.48, 0.73, 30.14], [-4.65, 4.72, 31.69], [-4.65, 2.11, 31.69], [-2.79, 5.16, 6.59], [-2.8, 2.14, 6.62], [-0.93, 0.96, 8.22], [-0.93, 3.65, 9.2], [-2.79, 0.96, 10.19], [-2.79, 3.65, 11.17], [-0.93, 2.45, 12.77], [-0.93, 4.82, 12.8], [-2.79, 1.01, 16.01], [-2.79, 3.38, 16.04], [-0.93, 2.18, 17.64], [-0.93, 4.88, 18.62], [-2.79, 2.18, 19.61], [-2.79, 4.88, 20.59], [-0.93, 3.68, 22.18], [-0.93, 0.67, 22.22], [-2.79, 2.24, 25.43], [-2.79, 4.61, 25.46], [-0.93, 3.42, 27.06], [-1.0, 0.73, 28.07], [-2.82, 3.42, 29.04], [-2.83, 0.73, 30.14], [-0.87, 4.74, 31.42], [-0.87, 2.1, 31.42], [-10.24, 5.16, 6.59], [-10.24, 2.14, 6.62], [-8.38, 0.96, 8.22], [-8.38, 3.65, 9.2], [-10.24, 0.96, 10.19], [-10.24, 3.65, 11.17], [-8.38, 2.45, 12.77], [-8.38, 4.82, 12.8], [-10.24, 1.01, 16.01], [-10.24, 3.38, 16.04], [-8.38, 2.18, 17.64], [-8.38, 4.88, 18.62], [-10.24, 2.18, 19.61], [-10.24, 4.88, 20.59], [-8.38, 3.68, 22.18], [-8.38, 0.67, 22.22], [-10.24, 2.24, 25.43], [-10.24, 4.61, 25.46], [-8.38, 3.42, 27.06], [-8.31, 0.73, 28.07], [-10.24, 3.42, 28.95], [-10.24, 0.73, 29.94], [-8.43, 4.74, 31.42], [-8.43, 2.1, 31.42], [-1.86, 0.73, 43.78], [-3.26, 4.76, 41.83], [-1.86, 0.73, 39.82], [-3.26, 4.76, 37.84], [-1.88, 0.73, 35.83], [-3.22, 4.77, 33.81], [-10.24, 0.73, 43.78], [-0.47, 4.76, 41.83], [-10.24, 0.73, 39.82], [-0.46, 4.76, 37.81], [-10.24, 0.73, 35.8], [-0.45, 4.76, 33.78], [-7.45, 0.73, 43.78], [-8.84, 4.76, 41.83], [-7.45, 0.73, 39.82], [-8.85, 4.76, 37.81], [-7.43, 0.73, 35.83], [-8.86, 4.77, 33.78], [-4.66, 0.73, 43.78], [-6.05, 4.76, 41.83], [-4.66, 0.73, 39.82], [-6.05, 4.76, 37.84], [-4.66, 0.73, 35.84], [-6.09, 4.77, 33.8], [-1.86, 3.42, 43.78], [-3.26, 2.07, 41.83], [-1.86, 3.42, 39.82], [-3.26, 2.07, 37.84], [-1.89, 3.42, 35.82], [-3.22, 2.07, 33.81], [-10.24, 3.42, 43.78], [-0.47, 2.07, 41.83], [-10.24, 3.42, 39.82], [-0.46, 2.07, 37.81], [-10.24, 3.42, 35.8], [-0.45, 2.07, 33.78], [-7.45, 3.42, 43.78], [-8.84, 2.07, 41.83], [-7.45, 3.42, 39.82], [-8.85, 2.07, 37.81], [-7.42, 3.42, 35.82], [-8.86, 2.07, 33.78], [-4.66, 3.42, 43.78], [-6.05, 2.07, 41.83], [-4.66, 3.42, 39.82], [-6.05, 2.07, 37.84], [-4.66, 3.42, 35.83], [-6.09, 2.07, 33.81]], "largest_force_eV_per_A": 0.027}, "notes_on_the_results": {"warnings": ["The Fermi level has reached r²SCAN's own conduction band, whose carriers hold it back, so the barriers are less sure. The edges are read just behind the relaxed atoms."]}, "run_times": ["structure search with the learned potential PET-MAD and D3 (120 atoms): 154 s on 16 vCPUs (AMD EPYC).", "r²SCAN+rVV10 potentials and edges of a bulk crystal in our DFT code (8 atoms): 6 s on 16 vCPUs (AMD EPYC).", "HSE06 band edges of a bulk crystal in our DFT code (8 atoms): 15 s on 16 vCPUs (AMD EPYC).", "r²SCAN+rVV10 relaxation of a slab in our DFT code, 3 runs (48 to 120 atoms): 60 to 422 s each on 16 vCPUs (AMD EPYC).", "r²SCAN+rVV10 single point of a slab in our DFT code, 3 runs (48 to 120 atoms): 54 to 370 s each on 16 vCPUs (AMD EPYC)."]}